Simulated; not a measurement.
{"property": "nucleation of a metal on a surface: a small cluster, flat against heaped", "metal": "W", "atoms": 5, "substrate": "TiN(111), with a full layer of NH in the places of the next N", "series": ["W clusters on TiN(111), with a full layer of NH in the places of the next N, by the number of atoms", "Clusters of 5 atoms on TiN(111), with a full layer of NH in the places of the next N, by the metal", "Clusters of 5 W atoms, by the substrate"], "slab": "The slab was cut from the bulk crystal, with 7 atomic layers, of which 4 are Ti. The lowest 3 are held at the bulk's places. A held layer of O covers its back. Its cell has 120 atoms. The full, ordered layer is an idealised ending.", "method": "Plane-wave PAW DFT, with a dipole correction, a 3×3 k-mesh and 0.15 eV of Gaussian smearing, from which the energies are extrapolated to none. r²SCAN+rVV10 (cutoff 570 eV) chose the structures. RPBE (510 eV) and PBEsol (510 eV) relaxed those again wherever they give a value, with no wider search. All are on r²SCAN+rVV10's lattice. In the DFT code each final energy had a search for lower electronic states with collinear spins, which doesn't try every magnetic order. There is no spin–orbit, zero-point or thermal term, and no vibrations were calculated. The free atom is in each method's lowest state, which needn't be the real atom's.", "search": "The learned potentials PET-MAD-S v1.6.0 and PET-OMat-S v1.0.0 (with D3) and a third one relaxed 566 random, grown and altered starts, some of them as deep as the lone adatom, and any that split or came within 4.3 Å of its periodic image was dropped. r²SCAN+rVV10 at 450 eV on a 2×2 k-mesh shifted off Γ began to relax 22 of their low structures, and went on with 6, of which 5 had the full settings. A potential also chose some of the relaxations' steps, but every structure here ends on DFT's own forces (at most 0.06 eV/Å, or 0.08 in the other relaxed methods).", "definitions": "A cluster is heaped if an atom sits on top of others, or stands over 1.2 Å above one and clearly further from the slab, so an upright one counts. Any other is called flat, and can be tilted, puckered or even three-dimensional. Either may be a saddle. One under which a bond of the slab has parted counts apart, as reacted. Reactions, alloying and defects weren't searched for. But for their difference, the energies are of the lower of flat and heaped, and a positive binding is a gain.", "known_errors": "This method missed our own marks against measurements. In r²SCAN+rVV10, dimers' binding on metals had a median error of 47% (0.09 eV; always guessing the measured median gives 34%), too strong in 6 of 14, with the right sign in 10 of 11 changes over 0.1 eV. Lone atoms' binding, nearly all on metals, had a median error of 26% (0.53 eV; always guessing the measured median gives 15%), too strong in 21 of 26, with the right sign in 48 of 62 changes over 0.1 eV. Whether the flat cluster of six is the lower gave the observed wetting in 50 of 59 pairs, and wrongly said 'wets' in 9 and 'does not wet' in 0, while guessing that metals alone are wetted gets 50. No nitride, silica or passivated face was among these. A search of twice the effort from another seed, on 25 random pairs of this sort, ended over 0.1 eV lower for 8 of 129 structures and as much higher for 1 (by at most 1.2 eV, or 11% of that one's binding against free atoms). It found 6 forms that the first hadn't, and missed 3. With a denser mesh (and a metal one layer thicker) or a wider sheet, the binding per atom of 12 clusters of four against free atoms moved by at most 0.09 eV (2%). Heaped less flat moved by at most 0.11 eV (10% of its mean size), but for one case whose new search missed the lowest heap, by 2.0 eV.", "doubts": ["Some of these results are doubtful; see the notes after them."], "energies_eV": {"heaped less flat, for the whole cluster (positive if flat is lower)": {"r²SCAN+rVV10": -4.6, "RPBE": -4.83, "PBEsol": -5.08}, "binding per atom, against lone adatoms": {"r²SCAN+rVV10": 1.03, "RPBE": 1.04, "PBEsol": 0.78}, "binding of the last atom, against a lone adatom": {"r²SCAN+rVV10": 0.48, "RPBE": 0.71, "PBEsol": -0.06}, "energy per atom over the bulk metal": {"r²SCAN+rVV10": 3.21, "RPBE": 2.88, "PBEsol": 2.88}, "binding per atom, against free atoms": {"r²SCAN+rVV10": 5.14, "RPBE": 4.78, "PBEsol": 6.27}, "binding against two clusters, of 3 and 2 atoms": {"r²SCAN+rVV10": 2.19, "RPBE": 2.26, "PBEsol": 1.76}}, "agreement_on_the_sign": {"heaped less flat, for the whole cluster (positive if flat is lower)": "all 3 methods agree", "binding per atom, against lone adatoms": "all 3 methods agree"}, "reacted_over_the_lowest_intact_in_r²SCAN+rVV10_eV": -7.43, "structures_in_r²SCAN+rVV10": {"surface_cell_ang": [[10.35, 0.0], [-5.17, 8.96]], "flat": {"shape": "planar", "raised_atoms": 0, "distances_between_neighbours_ang": [2.34, 2.35, 2.43, 2.45, 2.48, 2.59, 2.7], "each_atom's_nearest_in_the_slab_ang": ["N 2.05, H 2.33", "N 2.05, H 2.33", "N 1.97, H 2.18", "N 2.01, H 2.31", "N 2.04, H 2.33"], "heights_over_the_clean_slab's_highest_atom_but_H_ang": [2.14, 2.22, 1.79, 2.12, 2.19], "largest_move_of_a_slab_atom_but_H_ang": 0.32, "bader_charge_e": 2.09, "atoms'_Hirshfeld_moments_muB": [0.8, 0.8, -0.1, -0.1, 0.5], "moment_of_the_cell_muB": 2.0, "work_function_eV": 4.2, "binding_within_the_cluster_lifted_off_and_frozen_eV": 15.67, "binding_of_that_frozen_cluster_to_the_slab_eV": 5.42, "distance_to_its_periodic_image_ang": 6.1, "atoms_from_its_middle_ang": ["W -0.47 1.67 0.05", "W 1.74 0.55 0.13", "W -0.51 -0.89 -0.30", "W -2.48 0.48 0.02", "W 1.72 -1.80 0.10"], "nearest_slab_atoms_ang": ["N -0.16 -0.56 -2.21", "N -2.92 0.99 -1.87", "N 2.35 -2.04 -1.82", "N 2.37 0.96 -1.77", "N -0.34 2.46 -1.84", "H 0.85 -0.49 -1.96", "H -3.17 1.97 -1.60", "H -0.33 3.44 -1.46", "H 3.35 -1.85 -1.57", "H 3.35 0.68 -1.54", "H -2.95 -2.15 -1.02", "H -0.25 -3.66 -1.05", "N -2.81 -2.01 -2.03", "N -0.25 -3.53 -2.06", "Ti -1.99 -0.52 -3.14", "H -5.36 -0.58 -1.04", "Ti 0.63 -2.15 -3.23"]}, "heaped": {"shape": "three-dimensional", "raised_atoms": 2, "distances_between_neighbours_ang": [2.31, 2.35, 2.51, 2.51, 2.68, 2.68, 2.69, 2.78], "each_atom's_nearest_in_the_slab_ang": ["N 2.13, N 2.13, N 2.14", "N 2.04, N 2.04, N 2.12", "N 2.04, N 2.04, N 2.12", "N 3.41", "H 3.34"], "heights_over_the_clean_slab's_highest_atom_but_H_ang": [1.26, 1.16, 1.16, 3.25, 3.53], "largest_move_of_a_slab_atom_but_H_ang": 0.73, "bader_charge_e": 2.41, "atoms'_Hirshfeld_moments_muB": [-0.1, -0.1, -0.1, -0.1, 0.8], "moment_of_the_cell_muB": 0.4, "work_function_eV": 3.11, "binding_within_the_cluster_lifted_off_and_frozen_eV": 16.65, "binding_of_that_frozen_cluster_to_the_slab_eV": 9.04, "distance_to_its_periodic_image_ang": 8.0, "atoms_from_its_middle_ang": ["W -1.24 0.00 -0.81", "W 1.09 -1.34 -0.91", "W 1.09 1.34 -0.91", "W 0.70 0.00 1.18", "W -1.64 0.00 1.46"], "nearest_slab_atoms_ang": ["N -0.75 1.93 -1.55", "N -0.75 -1.94 -1.55", "N 2.34 0.00 -1.81", "N 2.08 2.95 -1.87", "N 2.08 -2.95 -1.87", "N -3.05 0.00 -1.95", "H -3.71 0.00 -1.16", "H 3.22 0.00 -1.25", "H -1.13 2.65 -0.92", "H -1.13 -2.65 -0.92", "H 2.48 3.53 -1.13", "H 2.48 -3.53 -1.13", "Ti 0.39 0.00 -3.31", "Ti 0.32 3.01 -3.11", "Ti 0.32 -3.01 -3.11", "Ti -2.21 1.55 -3.10", "Ti -2.21 -1.55 -3.10", "Ti 3.00 1.52 -3.20", "Ti 3.00 -1.52 -3.20"]}, "reacted": {"shape": "planar", "distances_between_neighbours_ang": [2.49, 2.49, 2.74, 2.74, 2.85, 2.85, 2.92], "each_atom's_nearest_in_the_slab_ang": ["H 1.81, H 1.81, N 2.08, N 2.08, N 2.26", "H 1.86, H 1.92, N 1.96, N 2.06, N 2.16", "H 1.91, N 1.97, N 2.02, N 2.13", "H 1.86, H 1.92, N 1.96, N 2.06, N 2.16", "H 1.90, N 1.97, N 2.02, N 2.13"], "heights_over_the_clean_slab's_highest_atom_but_H_ang": [1.43, 1.19, 1.15, 1.19, 1.15], "slab_bonds_parted": {"H–N": 5}, "largest_move_of_a_slab_atom_but_H_ang": 0.35, "bader_charge_e": 6.79, "atoms'_Hirshfeld_moments_muB": [0.0, 0.0, 0.0, 0.0, 0.0], "moment_of_the_cell_muB": 0.0, "work_function_eV": 3.85, "distance_to_its_periodic_image_ang": 5.7, "atoms_from_its_middle_ang": ["W -0.54 0.94 0.21", "W 1.94 -0.44 -0.03", "W 1.94 2.05 -0.07", "W -0.59 -1.90 -0.03", "W -2.75 -0.66 -0.07"], "nearest_slab_atoms_ang": ["H -1.96 0.90 1.34", "H 0.21 2.14 1.33", "H -1.74 -1.42 1.35", "H 2.10 0.80 1.35", "H 1.03 -1.79 0.99", "N 0.35 -0.60 -1.17", "N -2.15 0.90 -1.12", "N 0.30 2.31 -1.12", "N -2.33 -2.40 -1.00", "N 3.24 0.82 -1.00", "N -4.66 -0.65 -1.02", "N 2.89 3.71 -1.02", "N 2.93 -2.06 -1.06", "N 0.32 -3.57 -1.06", "H 3.03 4.33 -0.21", "H -5.26 -0.46 -0.21", "H 3.08 -2.70 -0.28", "H 0.80 -4.02 -0.28", "Ti 1.33 0.85 -2.30", "Ti -1.40 -0.73 -2.30", "Ti -3.90 -2.20 -2.21", "Ti 3.86 2.28 -2.21", "Ti -1.34 2.33 -2.27", "Ti -3.91 0.90 -2.34", "Ti 1.18 3.84 -2.34", "Ti 3.90 -0.63 -2.27", "Ti -1.40 -3.70 -2.27", "Ti 1.26 -2.19 -2.40", "H -2.16 3.74 -0.21"]}}, "lone_adatom": {"binding_against_the_free_atom_eV": {"r²SCAN+rVV10": 4.11, "RPBE": 3.74, "PBEsol": 5.48}, "in_r²SCAN+rVV10": {"each_atom's_nearest_in_the_slab_ang": ["N 1.94, N 1.94, N 1.94"], "heights_over_the_clean_slab's_highest_atom_but_H_ang": [0.89], "largest_move_of_a_slab_atom_but_H_ang": 0.25, "bader_charge_e": 1.07, "atoms'_Hirshfeld_moments_muB": [0.0], "moment_of_the_cell_muB": 0.0, "work_function_eV": 2.71}}, "free_atom's_unpaired_electrons": {"r²SCAN+rVV10": 6.0, "RPBE": 6.0, "PBEsol": 6.0}, "bulk_metal_cohesive_energy_eV": {"r²SCAN+rVV10": 8.35, "RPBE": 7.66, "PBEsol": 9.14}, "clean_slab_in_r²SCAN+rVV10": {"work_function_eV": 2.51}, "other_runs": "Those of the lone adatom, the clean slab and the other references are in this pair's record of two atoms, and each smaller cluster's in its own.", "notes_on_the_results": {"doubts": ["With 4 W a learned potential gave a lower structure that came too near its periodic image, such as an endless chain, so a larger cell may hold a lower and longer shape.", "With 1, 2, 3, 4 and 5 W a reacted structure lies lower in r²SCAN+rVV10, so the intact ones that the energies use are only metastable."]}, "run_times": ["relaxations with a learned potential, and not DFT, 4 runs (125 atoms): 1 to 36 s each on one shared H100.", "search for a cluster's structures on the learned potential PET-MAD-S v1.6.0 (125 atoms): 1,208 s on 8 vCPUs (AMD EPYC).", "search for a cluster's structures on the learned potential PET-OMat-S v1.0.0 (125 atoms): 721 s on 8 vCPUs (AMD EPYC).", "r²SCAN+rVV10 points of a first look at a cluster (first steps chosen on PET-MAD-S v1.6.0, corrected to them), in the DFT code, 6 runs (125 atoms): 213 to 364 s each on 16 vCPUs (AMD EPYC).", "r²SCAN+rVV10 points of a first look at a cluster (first steps chosen on PET-OMat-S v1.0.0, corrected to them), in the DFT code, 6 runs (125 atoms): 203 to 370 s each on 16 vCPUs (AMD EPYC).", "r²SCAN+rVV10 points of a first look at a cluster, in the DFT code, 6 runs (125 atoms): 215 to 485 s each on 16 vCPUs (AMD EPYC).", "r²SCAN+rVV10 points that relax a cluster (first steps chosen on PET-MAD-S v1.6.0, corrected to them), in the DFT code, 2 runs (125 atoms): 152 to 652 s each on 16 vCPUs (AMD EPYC).", "r²SCAN+rVV10 points that relax a cluster (first steps chosen on PET-OMat-S v1.0.0, corrected to them), in the DFT code (125 atoms): 395 s on 16 vCPUs (AMD EPYC).", "r²SCAN+rVV10 points that relax a cluster, with the search for lower states (first steps chosen on PET-MAD-S v1.6.0, corrected to them), in the DFT code, 3 runs (125 atoms): 661 to 1,698 s each on 32 vCPUs (Intel Xeon).", "r²SCAN+rVV10 points that relax a cluster, with the search for lower states, in the DFT code (125 atoms): 1,555 s on 32 vCPUs (Intel Xeon).", "search for a cluster's structures at the lone adatom's depth, on the learned potential PET-MAD-S v1.6.0, 2 runs (125 atoms): 164 to 207 s each on 16 vCPUs (AMD EPYC, Intel Xeon).", "search for a cluster's structures at the lone adatom's depth, on the learned potential PET-OMat-S v1.0.0, 2 runs (125 atoms): 137 to 151 s each on 16 vCPUs (AMD EPYC).", "r²SCAN+rVV10 points that relax a cluster (first steps chosen on PET-MAD-S v1.6.0, corrected to them), in the DFT code (125 atoms): 247 s on 8 vCPUs (Intel Xeon).", "r²SCAN+rVV10 points of a first look at a cluster (first steps chosen on PET-MAD-S v1.6.0, corrected to them), in the DFT code, 2 runs (125 atoms): 31 to 32 s each on one H100.", "r²SCAN+rVV10 points of a first look at a cluster (first steps chosen on PET-OMat-S v1.0.0, corrected to them), in the DFT code, 2 runs (125 atoms): 28 to 37 s each on one H100.", "r²SCAN+rVV10 points that relax a cluster (first steps chosen on PET-MAD-S v1.6.0, corrected to them), in the DFT code (125 atoms): 31 s on one H100.", "r²SCAN+rVV10 points that relax a cluster, with the search for lower states (first steps chosen on PET-MAD-S v1.6.0, corrected to them), in the DFT code (125 atoms): 117 s on one H100.", "RPBE points that relax a cluster, with the search for lower states (first steps chosen on PET-MAD-S v1.6.0, corrected to them), in the DFT code, 2 runs (125 atoms): 679 to 1,039 s each on 32 vCPUs (AMD EPYC, Intel Xeon).", "PBEsol points that relax a cluster, with the search for lower states (first steps chosen on PET-MAD-S v1.6.0, corrected to them), in the DFT code, 2 runs (125 atoms): 608 to 822 s each on 32 vCPUs (AMD EPYC).", "r²SCAN+rVV10 single points of a cluster lifted off its slab, with the search for lower states, in the DFT code, 2 runs (5 atoms): 603 to 1,047 s each on 8 vCPUs (AMD EPYC)."]}